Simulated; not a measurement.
{"property": "wetting of a surface by a metal: the energies of its first pseudomorphic layers", "metal": "Rh", "substrate": "Nb(110)", "series": ["Whole layers on Nb(110), by the metal", "Whole layers of Rh, by the substrate"], "slab": "The slab was cut from the bulk crystal, and its lowest 2 atoms are held. Its cell has 8 atoms.", "method": "Plane-wave PAW DFT, with a dipole correction, a 17×15 k-mesh and 0.15 eV of Gaussian smearing, from which the energies are extrapolated to none. r²SCAN+rVV10 (cutoff 450 eV) chose the structures. PBEsol (420 eV), rev-vdW-DF2 (420 eV) and RPBE (420 eV) relaxed those again wherever they give a value, with no wider search. Each of these has its own lattice constant. In the DFT code each final energy had a search for lower electronic states with collinear spins, which doesn't try every magnetic order. There is no spin–orbit, zero-point or thermal term, and no vibrations were calculated. The free atom is in each method's lowest state, which needn't be the real atom's.", "search": "Each layer has one atom in the face's smallest cell. It was relaxed from each deep hollow of the best stack so far. Each method then relaxed the best again from a shifted start with no symmetry, while the other places may be saddles. The buried layer began as the first, with its atom and the substrate's top one swapped. The face's smallest cell allows nothing with a longer period, such as a slightly denser or looser layer, a dislocation, a ripple, or an alloy or antiferromagnetic order within a layer, any of which could lie lower. The clean face is unreconstructed too, which favours wetting where the real one reconstructs.", "definitions": "A layer's energy is the best stack's with it less the best without it, for each atom, over the unstrained bulk metal. If the first is negative, a whole layer is lower than large islands on this bare surface, so the metal wets it in equilibrium. If it's positive, this pseudomorphic layer alone doesn't wet.", "known_errors": "This method missed our own mark against measurements. In r²SCAN+rVV10 the first layer's sign gave the observed growth in 29 of 35 pairs, and wrongly said 'wets' in 1 and 'does not wet' in 5, while guessing that metals alone are wetted gets 29. Most of the latter misses are cobalt's. Real growth needn't be in equilibrium, and no nitride or carbide was among those pairs. On twelve of their own faces, metals' layers, which should be zero, were within 0.04 eV of it (about 1% of their cohesive energies). The smallest cell can hold a layer that isn't stable. Growing a stack layer by layer can miss a lower one. ", "layers'_energies_over_the_bulk_metal_eV": {"layer 1": {"r²SCAN+rVV10": -0.52, "PBEsol": -0.45, "rev-vdW-DF2": -0.51, "RPBE": -0.62}, "layer 2": {"r²SCAN+rVV10": 0.66, "PBEsol": 0.71, "rev-vdW-DF2": 0.67, "RPBE": 0.64}, "layer 3": {"r²SCAN+rVV10": 0.26, "PBEsol": 0.26, "rev-vdW-DF2": 0.23, "RPBE": 0.21}}, "agreement_on_the_sign": {"layer 1": "all 4 methods agree", "layer 2": "all 4 methods agree", "layer 3": "all 4 methods agree"}, "first_layer's_change_of_the_surface_energy_J_per_m2": {"r²SCAN+rVV10": -1.08, "PBEsol": -0.95, "rev-vdW-DF2": -1.07, "RPBE": -1.27}, "first_layer's_binding_against_free_atoms_eV": {"r²SCAN+rVV10": 6.31, "PBEsol": 7.12, "rev-vdW-DF2": 6.62, "RPBE": 5.61}, "first_layer_buried_under_the_substrate's_top_layer_over_lying_on_it_eV": {"r²SCAN+rVV10": 0.17, "PBEsol": 0.17, "rev-vdW-DF2": 0.21, "RPBE": 0.3}, "free_atom's_unpaired_electrons": {"r²SCAN+rVV10": 3.0, "PBEsol": 3.0, "rev-vdW-DF2": 3.0, "RPBE": 3.0}, "bulk_metal_cohesive_energy_eV": {"r²SCAN+rVV10": 5.79, "PBEsol": 6.68, "rev-vdW-DF2": 6.11, "RPBE": 4.99}, "in_r²SCAN+rVV10": {"surface_cell_ang": [[2.852, 0.0], [1.902, 2.689]], "bulk_metal": "fcc, with a = 3.788 Å", "principal_strains_of_the_layers_percent": {"against its own fcc (111)": [23.0, 0.4], "against bcc (110) at the same volume per atom": [9.5, 9.5]}, "clean_slab": {"work_function_eV": 4.68}, "with 1 layer": {"neighbours_beneath_from_the_first_layer_up": ["2 Nb at 2.57 Å and 1 Nb at 2.85 Å"], "bader_charges_from_the_first_layer_up_e": [-0.56], "Hirshfeld_moments_from_the_first_layer_up_muB": [0.0], "top_layer's_d_band_centre_within_-10_to_8_eV_of_the_Fermi_level_eV": -1.55, "work_function_eV": 4.5, "atoms_ang": ["Nb 0.000 0.000 2.000", "Nb 0.951 1.345 4.329", "Nb 0.000 0.000 6.650", "Nb 0.950 1.346 8.975", "Nb 0.000 0.002 11.303", "Nb 0.955 1.345 13.638", "Nb 0.014 -0.006 15.949", "Nb 0.972 1.333 18.293", "Rh 2.140 2.525 20.252"]}, "with 2 layers": {"neighbours_beneath_from_the_first_layer_up": ["2 Nb at 2.63 Å and 1 Nb at 2.98 Å", "1 Rh at 2.61 Å and 2 Rh at 2.65 Å"], "bader_charges_from_the_first_layer_up_e": [-0.42, -0.06], "Hirshfeld_moments_from_the_first_layer_up_muB": [0.58, 1.29], "top_layer's_d_band_centre_within_-10_to_8_eV_of_the_Fermi_level_eV": -1.61, "work_function_eV": 4.97, "atoms_ang": ["Nb 0.000 0.000 2.000", "Nb 0.951 1.345 4.329", "Nb -0.003 0.002 6.650", "Nb 0.943 1.348 8.975", "Nb -0.012 0.004 11.298", "Nb 0.940 1.345 13.634", "Nb 0.000 -0.010 15.950", "Nb 0.980 1.310 18.264", "Rh 2.067 2.557 20.310", "Rh 2.507 4.262 22.286"]}, "with 3 layers": {"neighbours_beneath_from_the_first_layer_up": ["2 Nb at 2.61 Å and 1 Nb at 3.00 Å, and straight above Nb at a depth of 4.34 Å", "1 Rh at 2.64 Å and 2 Rh at 2.68 Å", "2 Rh at 2.60 Å and 1 Rh at 2.61 Å, and straight above Rh at a depth of 3.95 Å"], "top_layer's_other_places_over_this_one_eV": {"2 Rh at 2.58 Å and 1 Rh at 2.62 Å": 0.12}, "bader_charges_from_the_first_layer_up_e": [-0.49, 0.03, -0.03], "Hirshfeld_moments_from_the_first_layer_up_muB": [0.2, 1.04, 1.39], "top_layer's_d_band_centre_within_-10_to_8_eV_of_the_Fermi_level_eV": -1.72, "work_function_eV": 4.65, "atoms_ang": ["Nb 0.000 0.000 2.000", "Nb 0.951 1.345 4.329", "Nb -0.002 0.000 6.651", "Nb 0.946 1.347 8.976", "Nb -0.006 0.003 11.305", "Nb 0.947 1.347 13.634", "Nb 0.006 -0.005 15.961", "Nb 0.985 1.320 18.278", "Rh 2.027 2.600 20.301", "Rh 2.460 4.311 22.320", "Rh 3.876 5.328 24.247"]}, "with the buried layer": {"top_atoms_ang": ["Nb 0.956 1.339 13.623", "Nb 0.006 -0.006 15.929", "Rh 0.958 1.337 18.034", "Nb 1.909 2.682 20.066"]}}, "run_times": ["r²SCAN+rVV10 relaxation of a bulk metal in the DFT code, 2 runs (1 atoms): 9 to 10 s each on 8 vCPUs (AMD EPYC).", "r²SCAN+rVV10 relaxation of a clean slab (8 atoms): 112 s on 16 vCPUs (AMD EPYC).", "r²SCAN+rVV10 relaxation of whole layers, with the search for lower states, in the DFT code, 10 runs (9 to 11 atoms): 292 to 979 s each on 8 vCPUs (AMD EPYC).", "r²SCAN+rVV10 relaxation of whole layers from a shifted start, with no symmetry, in the DFT code, 4 runs (9 to 11 atoms): 57 to 372 s each on 8 vCPUs (AMD EPYC, Intel Xeon).", "PBEsol relaxation of a bulk metal in the DFT code, 2 runs (1 atoms): 8 s each on 8 vCPUs (AMD EPYC).", "PBEsol relaxation of a clean slab (8 atoms): 14 s on 16 vCPUs (AMD EPYC).", "PBEsol relaxation of whole layers, with the search for lower states, in the DFT code, 4 runs (9 to 11 atoms): 102 to 306 s each on 8 vCPUs (AMD EPYC).", "PBEsol relaxation of whole layers from a shifted start, with no symmetry, in the DFT code, 4 runs (9 to 11 atoms): 43 to 79 s each on 8 vCPUs (AMD EPYC, Intel Xeon).", "rev-vdW-DF2 relaxation of a bulk metal in the DFT code, 2 runs (1 atoms): 8 to 9 s each on 8 vCPUs (AMD EPYC).", "rev-vdW-DF2 relaxation of a clean slab (8 atoms): 19 s on 16 vCPUs (AMD EPYC).", "rev-vdW-DF2 relaxation of whole layers, with the search for lower states, in the DFT code, 4 runs (9 to 11 atoms): 113 to 500 s each on 8 vCPUs (AMD EPYC, Intel Xeon).", "rev-vdW-DF2 relaxation of whole layers from a shifted start, with no symmetry, in the DFT code, 4 runs (9 to 11 atoms): 29 to 196 s each on 8 vCPUs (AMD EPYC).", "RPBE relaxation of a bulk metal in the DFT code, 2 runs (1 atoms): 8 s each on 8 vCPUs (AMD EPYC).", "RPBE relaxation of a clean slab (8 atoms): 16 s on 16 vCPUs (AMD EPYC).", "RPBE relaxation of whole layers, with the search for lower states, in the DFT code, 4 runs (9 to 11 atoms): 124 to 336 s each on 8 vCPUs (AMD EPYC).", "RPBE relaxation of whole layers from a shifted start, with no symmetry, in the DFT code, 4 runs (9 to 11 atoms): 38 to 126 s each on 8 vCPUs (AMD EPYC, Intel Xeon).", "r²SCAN+rVV10 single point of a clean slab, with the search for lower states, in the DFT code (8 atoms): 85 s on 16 vCPUs (AMD EPYC).", "r²SCAN+rVV10 states of a free atom in the DFT code (1 atoms): 35 s on 8 vCPUs (AMD EPYC).", "PBEsol single point of a clean slab, with the search for lower states, in the DFT code (8 atoms): 44 s on 16 vCPUs (AMD EPYC).", "PBEsol states of a free atom in the DFT code (1 atoms): 15 s on 8 vCPUs (AMD EPYC).", "rev-vdW-DF2 single point of a clean slab, with the search for lower states, in the DFT code (8 atoms): 45 s on 16 vCPUs (AMD EPYC).", "rev-vdW-DF2 states of a free atom in the DFT code (1 atoms): 26 s on 8 vCPUs (AMD EPYC).", "RPBE single point of a clean slab, with the search for lower states, in the DFT code (8 atoms): 42 s on 16 vCPUs (AMD EPYC).", "RPBE states of a free atom in the DFT code (1 atoms): 13 s on 8 vCPUs (AMD EPYC)."]}